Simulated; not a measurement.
{"material": "Fm-3m Au(111) on Pca2₁ ZrO₂(210)", "family": "metals on semiconductors and insulators", "design": {"substrate": "ZrO2 Pca2_1", "film": "Au", "fit": 1}, "method": "One abrupt interface between two stoichiometric slabs in vacuum, at 0 K, with the film strained to the substrate. Indices are on the axes of each space group's standard setting. Each crystal was relaxed beforehand in r²SCAN+rVV10 in VASP. The learned potential PET-MAD ranked its faces and endings, and with D3 chose the arrangement, and but for magnetic metals and some other magnets set the film's thinning and inner displacements and each slab's far face, which DFT holds as they are. r²SCAN+rVV10 in our DFT code (PAW, 480 eV, dipole correction) relaxed up to 6 Å on each side of the interface, and the same atoms of each slab alone, for up to three pairs of endings. The values are those of the pair with the highest work of separation less the cost of its two cuts, which is the potential's less what the bare slabs gain in DFT. Band edges are those of the unstrained bulk crystals in HSE06, plus any spin–orbit shift from r²SCAN in VASP, lined up by the atoms' potentials in each slab's middle, and followed to the interface along any field there.", "check_against_measurements": {"summary": "The barriers were compared with published measurements on 249 pairs, whatever face was measured and with a pair's two barriers related by its measured gap, and were 0.45 eV off for electrons and 0.53 for holes (root mean square), with the largest misses on wide gaps. Their differences between two substrates under one metal beat predicting none, though for electrons only narrowly without the gaps of over 5 eV, but those between two metals on one substrate didn't: they were 0.44 eV off against 0.38, though 70% of those measured at 0.2 eV or more had the right sign. The works were compared with those of 62 pairs, mostly from liquid drops on ceramics or glass and then raised by 28% (the median by which the solid metals' calculated surface energies exceed their liquids' measured surface tensions), and were 0.76 J/m² too high on average, most of all on nitrides, SiC and diamond, and their differences were worse than predicting none (1.04 against 0.54 J/m²). The dipole is unchecked. Where two metals' barriers were calculated to differ by 0.65 eV or more, the measured difference was typically a third of that, so a ranking of metals is the calculation's, and may not hold in real contacts. The 25 electron barriers that were calculated at 0.6 eV or less, with 1.5 eV or more for holes, were 0.5 eV too low on average. About a fifth of the library was added after this comparison: most of its magnets, ordered alloys and semimetals, every crystal of over 24 atoms, and those with Pr, Nd or a noble gas. Eleven electron barriers with those metals, seven of them Cr's, were then 0.77 eV off, or 0.43 without Cr on BN, which was 2.2 eV too low. Three more were stopped unfinished.", "properties": {"electron barrier": {"bar": "missed, with an error in a change of substrate of 0.63 eV, against a bar of 0.40 and 1.31 for predicting no change", "least_change_taken_as_resolved": "0.65 eV"}, "hole barrier": {"bar": "missed, with an error in a change of substrate of 0.80 eV, against a bar of 0.40 and 1.71 for predicting no change", "least_change_taken_as_resolved": "0.8 eV"}}, "failed": {"a barrier's change between two metals on one substrate": "an error of 0.44 eV, against a bar of 0.40 and 0.38 for predicting no change", "work of separation": "an error in a change of 1.04 J/m², against a bar of 0.45 and 0.54 for predicting no change"}}, "warnings": ["Nothing tests how far the two crystals would react in time, or whether this interface could be grown. Other faces, endings or oxygen contents can give very different values."], "caution": "Some of these results are doubtful; see the notes after them.", "substrate": {"formula": "ZrO2", "space_group": "Pca2_1", "lattice_lengths_A": [5.272, 5.064, 5.085], "face": "(210)", "cells_in_the_ending": 1, "outer_planes_before_relaxing": "ZrO, ZrO at 0.3 Å, O₃ at 0.7 Å, O₂ at 1.1 Å", "on_the_relaxed_bare_face": "each element's outermost atom lies at a depth of 0.0 Å for O and 0.7 Å for Zr", "hse06_gap_eV": 5.5, "r2scan_rvv10_gap_without_spin_orbit_coupling_eV": 4.39, "spin_orbit_coupling_included": true, "bare_ionisation_energy_eV": 7.57, "bare_electron_affinity_eV": 2.07}, "film": {"formula": "Au", "space_group": "Fm-3m", "lattice_lengths_A": [4.112, 4.112, 4.112], "face": "(111)", "cells_in_the_ending": 1, "outer_planes_before_relaxing": "Au, Au at 2.4 Å", "note": "The lattice lengths are the unstrained crystal's, and the bare levels the strained film's.", "bare_work_function_eV": 5.27}, "fit": "8 cells of Au(111) on 1 of ZrO₂(210), with [1-21] along [001], in 58.1 Å² and 136 atoms; the film is strained by +1.0% and −1.8% in the plane and +0.6% along its normal", "values": {"electron_barrier_eV": 2.61, "hole_barrier_eV": 2.89, "work_of_separation_J_per_m2": 0.89, "shortest_distance_across_A": 2.23, "interface_dipole_eV": 0.59}, "standard_errors": {}, "definitions": {"electron_barrier_eV": "The substrate's conduction edge less the Fermi level.", "hole_barrier_eV": "The Fermi level less the substrate's valence edge.", "work_of_separation_J_per_m2": "The energy to part the interface into two relaxed slabs, with the film still strained.", "shortest_distance_across_A": "The shortest distance between an atom of the substrate and one of the film.", "interface_dipole_eV": "How far joining raises the film's levels against the substrate's, from where a common vacuum level puts them."}, "search": ["the learned potential PET-MAD, with D3's dispersion, relaxed 32 placings, and has a work of separation of 0.90 J/m² for this one", "ZrO₂ ends, before relaxing and in one cell of its face, in ZrO, ZrO at 0.3 Å, O₃ at 0.7 Å, O₂ at 1.1 Å"], "other_endings": [], "bonding": "shortest distance across 2.23 Å (Au–O, the film's atom first); contacts within 1.17 times their covalent radii and 0.7 Å of both atoms' shortest: Au–O 3.4 per nm² at 2.23–2.24 Å, Au–Zr 6.9 per nm² at 3.00–3.26 Å", "structure": {"cell_A": [[5.085, 0.0, 0.0], [0.0, 11.418, 0.0], [0.0, 0.0, 43.2]], "symbols": "O Zr Zr O O O O O O Zr Zr O O Zr Zr O O O O O O Zr Zr O O Zr Zr O O O O O O Zr Zr O O Zr Zr O O O O O O Zr Zr O O Zr Zr O O O O O O Zr Zr O O Zr Zr O O O O O O Zr Zr O O Zr Zr O O O O O O Zr Zr O O Zr Zr O O O O O O Zr Zr O Au Au Au Au Au Au Au Au Au Au Au Au Au Au Au Au Au Au Au Au Au Au Au Au Au Au Au Au Au Au Au Au Au Au Au Au Au Au Au Au", "substrate_atoms": 96, "positions_from_the_learned_potential_A": [[0.91, 6.38, 6.65], [2.08, 5.04, 7.46], [0.16, 10.7, 7.3], [1.18, 0.81, 6.63], [1.36, 9.08, 7.44], [3.96, 8.96, 7.61], [0.93, 3.41, 7.61], [3.45, 3.36, 7.71], [3.49, 0.03, 8.02], [2.28, 1.73, 8.06], [0.13, 7.46, 8.17], [3.49, 6.18, 8.36], [0.96, 10.99, 9.12], [2.65, 9.58, 9.04], [4.88, 3.67, 9.31], [0.99, 5.55, 9.17], [1.15, 2.08, 9.75], [3.71, 1.99, 9.97], [1.34, 8.08, 9.87], [3.89, 8.02, 10.06], [3.23, 4.45, 10.38], [2.62, 6.39, 10.4], [5.04, 0.49, 10.71], [3.32, 10.7, 10.68], [0.66, 3.89, 11.4], [2.47, 2.77, 11.48], [0.02, 8.29, 11.75], [0.74, 10.19, 11.75], [1.27, 6.56, 12.06], [3.81, 6.48, 12.22], [1.27, 1.2, 12.24], [3.81, 1.11, 12.4], [3.25, 8.91, 12.68], [2.55, 10.82, 12.71], [0.01, 4.96, 13.0], [3.25, 3.83, 13.01], [0.71, 8.34, 13.78], [2.55, 7.21, 13.8], [0.01, 1.35, 14.09], [0.71, 3.26, 14.11], [1.27, 11.06, 14.4], [3.81, 10.97, 14.56], [1.27, 5.69, 14.58], [3.81, 5.61, 14.74], [3.25, 1.98, 15.02], [2.55, 3.9, 15.05], [0.01, 9.46, 15.34], [3.25, 8.33, 15.35], [0.71, 1.41, 16.12], [2.55, 0.28, 16.14], [0.01, 5.84, 16.43], [0.71, 7.75, 16.45], [1.27, 4.13, 16.73], [3.81, 4.04, 16.9], [1.27, 10.18, 16.91], [3.81, 10.1, 17.08], [3.25, 6.47, 17.36], [2.55, 8.39, 17.39], [0.01, 2.53, 17.67], [3.25, 1.4, 17.69], [0.71, 5.9, 18.46], [2.55, 4.77, 18.48], [0.01, 10.33, 18.76], [0.71, 0.83, 18.79], [1.27, 8.62, 19.07], [3.81, 8.54, 19.24], [1.27, 3.26, 19.25], [3.81, 3.17, 19.44], [3.28, 10.97, 19.73], [2.56, 1.45, 19.72], [5.05, 6.98, 19.99], [3.24, 5.83, 20.07], [0.77, 10.44, 20.81], [2.52, 9.26, 20.79], [0.05, 3.38, 21.09], [0.72, 5.29, 21.1], [1.32, 1.74, 21.4], [3.85, 1.63, 21.58], [1.21, 7.75, 21.52], [3.73, 7.65, 21.72], [3.53, 4.16, 22.32], [2.41, 6.01, 22.15], [0.04, 0.12, 22.41], [3.44, 10.18, 22.4], [0.91, 3.55, 23.14], [2.63, 2.26, 23.22], [4.9, 7.97, 23.36], [0.91, 9.72, 23.48], [1.0, 6.36, 23.73], [3.58, 6.28, 23.86], [1.36, 0.78, 23.81], [3.84, 0.68, 24.02], [3.66, 8.85, 24.74], [2.6, 10.52, 24.31], [4.74, 4.72, 24.19], [3.37, 3.33, 24.79], [4.35, 4.48, 36.57], [0.95, 4.48, 34.13], [0.1, 5.91, 31.74], [4.32, 4.47, 29.36], [0.87, 4.46, 26.89], [4.35, 7.33, 36.57], [0.95, 7.33, 34.13], [0.1, 8.77, 31.74], [4.33, 7.33, 29.35], [0.93, 7.27, 26.92], [1.8, 5.91, 36.57], [3.5, 5.91, 34.13], [2.64, 7.34, 31.74], [1.77, 5.89, 29.37], [3.44, 5.87, 26.96], [4.35, 10.19, 36.57], [0.95, 10.19, 34.13], [0.1, 0.2, 31.74], [4.34, 10.17, 29.36], [0.96, 10.17, 26.93], [1.8, 8.76, 36.57], [3.5, 8.76, 34.13], [2.64, 10.19, 31.74], [1.8, 8.74, 29.33], [3.49, 8.7, 26.98], [4.35, 1.63, 36.57], [0.95, 1.62, 34.13], [0.1, 3.06, 31.74], [4.32, 1.63, 29.35], [0.9, 1.57, 26.93], [1.8, 0.2, 36.57], [3.5, 0.2, 34.13], [2.64, 1.63, 31.74], [1.77, 0.19, 29.38], [3.47, 0.16, 26.98], [1.8, 3.05, 36.57], [3.5, 3.05, 34.13], [2.64, 4.48, 31.74], [1.78, 3.05, 29.33], [3.42, 2.99, 26.98]], "relaxed_positions_A": [[0.91, 6.38, 6.65], [2.08, 5.04, 7.46], [0.16, 10.7, 7.3], [1.18, 0.81, 6.63], [1.36, 9.08, 7.44], [3.96, 8.96, 7.61], [0.93, 3.41, 7.61], [3.45, 3.36, 7.71], [3.49, 0.03, 8.02], [2.28, 1.73, 8.06], [0.13, 7.46, 8.17], [3.49, 6.18, 8.36], [0.96, 10.99, 9.12], [2.65, 9.58, 9.04], [4.88, 3.67, 9.31], [0.99, 5.55, 9.17], [1.15, 2.08, 9.75], [3.71, 1.99, 9.97], [1.34, 8.08, 9.87], [3.89, 8.02, 10.06], [3.23, 4.45, 10.38], [2.62, 6.39, 10.4], [5.04, 0.49, 10.71], [3.32, 10.7, 10.68], [0.66, 3.89, 11.4], [2.47, 2.77, 11.48], [0.02, 8.29, 11.75], [0.74, 10.19, 11.75], [1.27, 6.56, 12.06], [3.81, 6.48, 12.22], [1.27, 1.2, 12.24], [3.81, 1.11, 12.4], [3.25, 8.91, 12.68], [2.55, 10.82, 12.71], [0.01, 4.96, 13.0], [3.25, 3.83, 13.01], [0.71, 8.34, 13.78], [2.55, 7.21, 13.8], [0.01, 1.35, 14.09], [0.71, 3.26, 14.11], [1.27, 11.06, 14.4], [3.81, 10.97, 14.56], [1.27, 5.69, 14.58], [3.81, 5.61, 14.74], [3.25, 1.98, 15.02], [2.55, 3.9, 15.05], [0.01, 9.46, 15.34], [3.25, 8.33, 15.35], [0.71, 1.41, 16.12], [2.55, 0.28, 16.14], [0.01, 5.84, 16.43], [0.71, 7.75, 16.45], [1.27, 4.13, 16.73], [3.81, 4.04, 16.9], [1.27, 10.18, 16.91], [3.81, 10.1, 17.08], [3.25, 6.47, 17.36], [2.55, 8.39, 17.39], [0.01, 2.53, 17.67], [3.25, 1.4, 17.69], [0.71, 5.9, 18.46], [2.55, 4.77, 18.48], [0.01, 10.33, 18.76], [0.71, 0.83, 18.79], [1.27, 8.62, 19.07], [3.81, 8.54, 19.24], [1.27, 3.26, 19.25], [3.81, 3.17, 19.44], [3.27, 10.97, 19.72], [2.56, 1.45, 19.73], [5.04, 6.98, 20.0], [3.23, 5.83, 20.07], [0.76, 10.44, 20.8], [2.51, 9.25, 20.79], [0.05, 3.37, 21.09], [0.71, 5.29, 21.1], [1.32, 1.73, 21.41], [3.86, 1.63, 21.59], [1.2, 7.75, 21.52], [3.73, 7.64, 21.72], [3.53, 4.16, 22.32], [2.4, 6.01, 22.16], [0.05, 0.12, 22.42], [3.44, 10.18, 22.39], [0.92, 3.56, 23.13], [2.63, 2.26, 23.23], [4.88, 7.96, 23.38], [0.9, 9.72, 23.48], [0.98, 6.36, 23.74], [3.56, 6.28, 23.87], [1.36, 0.79, 23.83], [3.85, 0.67, 24.03], [3.66, 8.85, 24.75], [2.6, 10.51, 24.29], [4.72, 4.71, 24.18], [3.39, 3.31, 24.79], [4.36, 4.47, 36.54], [0.96, 4.47, 34.1], [0.11, 5.9, 31.71], [4.33, 4.47, 29.36], [0.88, 4.47, 26.9], [4.36, 7.33, 36.54], [0.96, 7.32, 34.1], [0.11, 8.76, 31.71], [4.34, 7.33, 29.35], [0.96, 7.29, 26.95], [1.82, 5.9, 36.54], [3.51, 5.9, 34.1], [2.66, 7.33, 31.71], [1.8, 5.88, 29.35], [3.47, 5.88, 26.95], [4.36, 10.18, 36.54], [0.96, 10.18, 34.1], [0.11, 0.19, 31.71], [4.34, 10.17, 29.35], [0.98, 10.17, 26.95], [1.82, 8.75, 36.54], [3.51, 8.75, 34.1], [2.66, 10.18, 31.71], [1.81, 8.74, 29.33], [3.53, 8.71, 26.98], [4.36, 1.62, 36.54], [0.96, 1.62, 34.1], [0.11, 3.05, 31.71], [4.32, 1.63, 29.34], [0.91, 1.58, 26.96], [1.82, 0.19, 36.54], [3.51, 0.19, 34.1], [2.66, 1.62, 31.71], [1.78, 0.19, 29.37], [3.47, 0.17, 26.99], [1.82, 3.04, 36.54], [3.51, 3.04, 34.1], [2.66, 4.48, 31.71], [1.78, 3.05, 29.33], [3.43, 3.01, 27.0]], "largest_force_eV_per_A": 0.034}, "notes_on_the_results": {"known_limit": "Against measurements of liquid metals on crystals with a gap, this method's works of separation did worse than predicting no change. They are those of ideal, clean faces, and can be many times the measured ones, above all on diamond, SiC and nitrides. "}, "run_times": ["structure search with the learned potential PET-MAD and D3 (136 atoms): 270 s on 16 vCPUs (Intel Xeon).", "r²SCAN+rVV10 potentials and edges of a bulk crystal in our DFT code (12 atoms): 8 s on 16 vCPUs (Intel Xeon).", "HSE06 band edges of a bulk crystal in our DFT code (12 atoms): 8 s on 16 vCPUs (AMD EPYC).", "r²SCAN+rVV10 relaxation of a slab in our DFT code, 3 runs (40 to 136 atoms): 67 to 329 s each on 16 vCPUs (AMD EPYC, Intel Xeon).", "r²SCAN+rVV10 single point of a slab in our DFT code, 3 runs (40 to 136 atoms): 49 to 354 s each on 16 vCPUs (AMD EPYC)."]}